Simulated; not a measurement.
{"material": "Cmc2₁ SrBi₂Ta₂O₉(100) on Fd-3m Ge(100)", "family": "junctions of semiconductors and insulators", "design": {"substrate": "Ge", "film": "SrBi2Ta2O9", "fit": 1}, "method": "One abrupt interface between two stoichiometric slabs in vacuum, at 0 K, with the film strained to the substrate. Indices are on the axes of each space group's standard setting. Each crystal was relaxed beforehand in r²SCAN+rVV10 in VASP. The learned potential PET-MAD ranked its faces and endings, and with D3 chose the arrangement, and but for magnetic metals and some other magnets set the film's thinning and inner displacements and each slab's far face, which DFT holds as they are. r²SCAN+rVV10 in our DFT code (PAW, 480 eV, dipole correction) relaxed up to 6 Å on each side of the interface, and the same atoms of each slab alone, for up to three pairs of endings. The values are those of the pair with the highest work of separation less the cost of its two cuts, which is the potential's less what the bare slabs gain in DFT. Band edges are those of the unstrained bulk crystals in HSE06, plus any spin–orbit shift from r²SCAN in VASP, lined up by the atoms' potentials in each slab's middle, and followed to the interface along any field there.", "check_against_measurements": {"summary": "The valence offsets were compared with published measurements on 103 pairs, whatever face was measured, and the conduction offsets on 40, many of them derived from measured gaps. They were 0.91 and 0.93 eV off (root mean square). Half of the valence offsets were within 0.38 eV, but 19 missed by over 1 eV, and the worst by 3.9 eV. Sorted afterwards, those with a face that is said to be made neutral by a partly filled plane, or with a warning of a field, did no better than predicting no change, and those with a gap of over 6 eV were about 1.2 eV off. The work and the dipole are unchecked. About a fifth of the library was added after this comparison: most of its magnets, ordered alloys and semimetals, every crystal of over 24 atoms, and those with Pr, Nd or a noble gas.", "properties": {"valence offset": {"bar": "missed, with a mean error in a change of 0.92 eV, against a bar of 0.35 and 1.76 for predicting no change", "least_change_taken_as_resolved": "0.95 eV"}, "conduction offset": {"bar": "missed, with a mean error in a change of 0.70 eV, against a bar of 0.35 and 1.42 for predicting no change", "least_change_taken_as_resolved": "0.95 eV"}}}, "known_limit": "Our DFT code often warns that a k-mesh, which is shifted off Γ, lacks the crystal's symmetry. For 107 bulk crystals with that warning, the HSE06 gaps were within 0.1 eV of VASP's. Its effect on the slabs is untested.", "warnings": ["Only those faces of SrBi₂Ta₂O₉ that have small cells were tried, so it may have one of lower energy.", "Nothing tests how far the two crystals would react in time, or whether this interface could be grown. Other faces, endings or oxygen contents can give very different values."], "caution": "Some of these results are doubtful; see the notes after them.", "substrate": {"formula": "Ge", "space_group": "Fd-3m", "lattice_lengths_A": [5.658, 5.658, 5.658], "face": "(100)", "cells_in_the_ending": 1, "outer_planes_before_relaxing": "Ge, Ge at 1.4 Å, Ge at 2.8 Å", "hse06_gap_eV": 0.67, "r2scan_rvv10_gap_without_spin_orbit_coupling_eV": 0.44, "spin_orbit_coupling_included": true, "bare_ionisation_energy_eV": 4.52, "bare_electron_affinity_eV": 3.85}, "film": {"formula": "SrBi2Ta2O9", "space_group": "Cmc2_1", "lattice_lengths_A": [24.755, 5.533, 5.518], "face": "(100)", "cells_in_the_ending": 1, "outer_planes_before_relaxing": "O₂, Bi₂ at 1.3 Å, O₂ at 2.3 Å (the cut goes through a plane of O₄, and leaves it partly filled, with O₂)", "on_the_relaxed_bare_face": "each element's outermost atom lies at a depth of 0.0 Å for O, 1.1 Å for Bi, 4.2 Å for Ta and 6.2 Å for Sr", "note": "The lattice lengths are the unstrained crystal's, and the bare levels the strained film's.", "hse06_gap_eV": 3.74, "r2scan_rvv10_gap_without_spin_orbit_coupling_eV": 2.9, "spin_orbit_coupling_included": true, "bare_ionisation_energy_eV": 8.66, "bare_electron_affinity_eV": 4.93}, "fit": "1 cell of SrBi₂Ta₂O₉(100) on 2 of Ge(100), with [010] along [001], in 32.0 Å² and 92 atoms; the film is strained by +2.5% and +2.3% in the plane and −1.6% along its normal", "values": {"valence_offset_eV": -3.25, "conduction_offset_eV": -0.19, "work_of_separation_J_per_m2": 1.31, "shortest_distance_across_A": 1.84, "interface_dipole_eV": 0.89, "alignment": "staggered (type II), with the lower conduction edge in SrBi₂Ta₂O₉ and the higher valence edge in Ge"}, "standard_errors": {}, "definitions": {"valence_offset_eV": "The film's valence edge less the substrate's.", "conduction_offset_eV": "The film's conduction edge less the substrate's.", "work_of_separation_J_per_m2": "The energy to part the interface into two relaxed slabs, with the film still strained.", "shortest_distance_across_A": "The shortest distance between an atom of the substrate and one of the film.", "interface_dipole_eV": "How far joining raises the film's levels against the substrate's, from where a common vacuum level puts them."}, "search": ["the learned potential PET-MAD, with D3's dispersion, relaxed 32 placings, and has a work of separation of 1.18 J/m² for this one", "Ge ends, before relaxing and in one cell of its face, in Ge, Ge at 1.4 Å, Ge at 2.8 Å", "SrBi₂Ta₂O₉ ends, before relaxing and in one cell of its face, in O₂, Bi₂ at 1.3 Å, O₂ at 2.3 Å (the cut goes through a plane of O₄, and leaves it partly filled, with O₂)", "the far face of Ge, away from the interface, is capped with hydrogen, which the count of atoms includes"], "other_endings": [], "bonding": "shortest distance across 1.84 Å (O–Ge, the film's atom first); contacts within 1.17 times their covalent radii and 0.7 Å of both atoms' shortest: O–Ge 3.1 per nm² at 1.84 Å, Bi–Ge 3.1 per nm² at 2.86 Å", "structure": {"cell_A": [[4.001, 4.001, 0.0], [-4.001, 4.001, 0.0], [0.0, 0.0, 61.44]], "symbols": "Ge Ge Ge Ge Ge Ge Ge Ge Ge Ge Ge Ge Ge Ge Ge Ge H H Ge Ge Ge Ge Ge Ge Ge Ge Ge Ge Ge Ge Ge Ge Ge Ge H H O O Bi Bi O O Ta Ta O O O O Sr Sr O O O O O O Ta Ta O O Bi Bi O O O O Bi Bi O O Ta Ta O O O O Sr Sr O O O O Ta Ta O O O O Bi Bi O O", "substrate_atoms": 36, "positions_from_the_learned_potential_A": [[0.01, 2.01, 7.63], [0.0, 0.01, 9.01], [-2.0, 4.01, 10.42], [2.0, 2.0, 11.84], [-0.0, 2.0, 13.25], [-0.0, 4.0, 14.67], [2.0, 4.0, 16.08], [-2.0, 6.0, 17.5], [0.0, 2.0, 18.91], [0.0, 0.0, 20.33], [-2.0, 4.0, 21.74], [-2.0, 6.0, 23.16], [0.01, 2.0, 24.52], [-0.05, 0.09, 26.01], [-2.0, 3.87, 27.34], [-1.25, 5.88, 28.55], [1.19, 2.02, 6.68], [-1.19, 2.01, 6.69], [0.01, 6.01, 7.63], [0.0, 4.01, 9.01], [2.0, 4.01, 10.42], [-2.0, 2.0, 11.84], [-0.0, 6.0, 13.25], [-0.0, 8.0, 14.67], [-2.0, 4.0, 16.08], [-2.0, 2.0, 17.5], [0.0, 6.0, 18.91], [-0.0, 4.0, 20.33], [2.0, 4.0, 21.74], [2.0, 6.0, 23.16], [-0.01, 6.01, 24.63], [0.03, 3.91, 25.99], [1.98, 4.03, 27.53], [1.31, 6.04, 28.91], [1.19, 6.02, 6.68], [-1.19, 6.01, 6.69], [2.0, 5.74, 54.76], [-0.4, 7.34, 54.75], [-0.43, 1.05, 53.63], [0.3, 5.77, 53.64], [-2.68, 3.22, 52.37], [2.11, 4.03, 52.37], [-2.22, 3.54, 50.57], [1.81, 3.56, 50.57], [-2.31, 5.61, 50.61], [-0.27, 3.65, 50.61], [1.78, 5.62, 50.15], [-0.28, 7.56, 50.15], [-0.2, 5.53, 48.54], [-0.18, 1.55, 48.54], [1.54, 3.48, 48.53], [-2.16, 3.82, 48.53], [-0.28, 7.53, 46.84], [1.81, 5.62, 46.85], [-0.27, 3.7, 46.49], [-2.37, 5.61, 46.47], [1.8, 3.55, 46.48], [-2.2, 3.54, 46.48], [1.9, 3.93, 44.65], [-2.57, 3.43, 44.65], [0.23, 5.43, 43.67], [-0.04, 1.16, 43.66], [-0.01, 3.52, 42.49], [-2.16, 5.4, 42.48], [-0.15, 7.39, 42.41], [1.98, 5.52, 42.41], [1.96, 3.17, 41.23], [-1.77, 3.44, 41.22], [-0.57, 5.43, 40.25], [-0.1, 1.93, 40.24], [-0.2, 5.55, 38.41], [-0.2, 1.55, 38.41], [-0.37, 7.61, 38.41], [1.73, 5.69, 38.4], [-0.19, 3.62, 38.04], [-2.28, 5.52, 38.05], [-2.2, 3.53, 36.36], [1.82, 3.55, 36.36], [-0.46, 1.48, 36.35], [-0.16, 5.82, 36.35], [-2.28, 5.57, 34.69], [-0.21, 3.61, 34.69], [-0.22, 1.55, 34.36], [-0.23, 5.54, 34.31], [1.74, 5.64, 34.28], [-0.3, 7.62, 34.3], [0.03, 1.95, 32.47], [-0.61, 5.35, 32.5], [-1.76, 3.58, 31.25], [1.57, 3.12, 31.54], [-2.13, 5.5, 30.18], [0.03, 3.62, 30.23]], "relaxed_positions_A": [[0.01, 2.01, 7.63], [0.0, 0.01, 9.01], [-2.0, 4.01, 10.42], [2.0, 2.0, 11.84], [0.0, 2.0, 13.25], [0.0, 4.0, 14.67], [2.0, 4.0, 16.08], [-2.0, 6.0, 17.5], [0.0, 2.0, 18.91], [0.0, 0.0, 20.33], [-2.0, 4.0, 21.74], [-2.0, 6.0, 23.16], [0.0, 2.0, 24.51], [-0.07, 0.09, 25.99], [-2.03, 3.92, 27.29], [-1.3, 5.88, 28.56], [1.19, 2.02, 6.68], [-1.19, 2.01, 6.69], [0.01, 6.01, 7.63], [0.0, 4.01, 9.01], [2.0, 4.01, 10.42], [-2.0, 2.0, 11.84], [0.0, 6.0, 13.25], [0.0, 8.0, 14.67], [-2.0, 4.0, 16.08], [-2.0, 2.0, 17.5], [0.0, 6.0, 18.91], [0.0, 4.0, 20.33], [2.0, 4.0, 21.74], [2.0, 6.0, 23.16], [-0.01, 6.01, 24.62], [0.02, 3.93, 25.98], [1.96, 4.04, 27.54], [1.22, 6.1, 28.8], [1.19, 6.02, 6.68], [-1.19, 6.01, 6.69], [2.46, 5.6, 54.76], [0.06, 7.21, 54.76], [0.04, 0.91, 53.64], [0.76, 5.64, 53.64], [-2.22, 3.09, 52.38], [2.58, 3.89, 52.38], [-1.75, 3.4, 50.58], [2.27, 3.43, 50.57], [-1.85, 5.48, 50.62], [0.19, 3.51, 50.62], [2.25, 5.49, 50.16], [0.18, 7.42, 50.16], [0.26, 5.4, 48.55], [0.28, 1.41, 48.55], [2.0, 3.35, 48.54], [-1.69, 3.68, 48.54], [0.18, 7.39, 46.84], [2.27, 5.49, 46.85], [0.19, 3.56, 46.5], [-1.9, 5.47, 46.48], [2.27, 3.41, 46.49], [-1.74, 3.41, 46.49], [2.36, 3.8, 44.66], [-2.11, 3.29, 44.65], [0.69, 5.3, 43.68], [0.42, 1.03, 43.67], [0.45, 3.39, 42.5], [-1.69, 5.26, 42.49], [0.31, 7.26, 42.42], [2.45, 5.39, 42.42], [2.42, 3.03, 41.24], [-1.3, 3.3, 41.23], [-0.11, 5.3, 40.26], [0.36, 1.79, 40.25], [0.26, 5.41, 38.42], [0.27, 1.41, 38.42], [0.1, 7.47, 38.42], [2.19, 5.56, 38.41], [0.27, 3.48, 38.05], [-1.82, 5.39, 38.06], [-1.74, 3.39, 36.37], [2.28, 3.41, 36.37], [-0.0, 1.35, 36.36], [0.31, 5.68, 36.36], [-1.81, 5.43, 34.61], [0.25, 3.48, 34.75], [0.17, 1.42, 34.34], [0.18, 5.4, 34.3], [2.2, 5.51, 34.38], [0.14, 7.48, 34.27], [0.33, 1.9, 32.49], [0.17, 5.05, 32.47], [-1.93, 3.56, 31.11], [1.44, 3.38, 31.46], [-2.04, 5.53, 30.21], [-0.11, 3.43, 30.12]], "largest_force_eV_per_A": 0.062}, "notes_on_the_results": {"warnings": ["SrBi₂Ta₂O₉'s bare levels, and so the dipole, are those of its partly filled plane, and may be far from a real surface's. So may the line-up, where the crystals hardly bond."]}, "run_times": ["structure search with the learned potential PET-MAD and D3 (92 atoms): 295 s on 16 vCPUs (AMD EPYC).", "r²SCAN+rVV10 potentials and edges of a bulk crystal in our DFT code, 2 runs (2 to 28 atoms): 3 to 16 s each on 16 vCPUs (AMD EPYC).", "HSE06 band edges of a bulk crystal in our DFT code (2 atoms): 4 s on 16 vCPUs (AMD EPYC).", "HSE06 band edges of a bulk crystal in our DFT code (28 atoms): 33 s on 60 vCPUs (AMD EPYC).", "r²SCAN+rVV10 relaxation of a slab in our DFT code, 3 runs (36 to 92 atoms): 57 to 859 s each on 16 vCPUs (AMD EPYC, Intel Xeon).", "r²SCAN+rVV10 single point of a slab in our DFT code, 3 runs (36 to 92 atoms): 33 to 148 s each on 16 vCPUs (AMD EPYC, Intel Xeon)."]}